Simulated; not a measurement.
{"material": "I4₁md TaAs(001) on F-43m GaP(100)", "family": "metals on semiconductors and insulators", "design": {"substrate": "GaP", "film": "TaAs", "fit": 1}, "method": "One abrupt interface between two stoichiometric slabs in vacuum, at 0 K, with the film strained to the substrate. The bulk runs that line the slabs up are on that build too, but HSE06's edges are from an earlier one, and keep the places that they have there against the middle of r²SCAN+rVV10's gap. Indices are on the axes of each space group's standard setting. Each crystal was relaxed beforehand in r²SCAN+rVV10 in VASP. The learned potential PET-MAD ranked its faces and endings, and with D3 chose the arrangement, and but for magnetic metals and some other magnets set the film's thinning and inner displacements and each slab's far face, which DFT holds as they are. On earlier builds of our DFT code (PAW, 480 eV, dipole correction), r²SCAN+rVV10 first relaxed up to 6 Å on each side of the interface, and the same atoms of each slab alone, for up to three pairs of endings. The reported pair is the one that then had the highest work of separation less the cost of its two cuts, which is the potential's less what the bare slabs gain in DFT. The (001) of TaAs is cut with its metal outermost. Wherever its bare slab's outer plane isn't yet wholly of As, the method starts that slab again with its outer bilayer slid and turned over, so that each Ta lies over an atom of As in the next bilayer, and each As over one of Ta. The film is then joined to the substrate again. PET-MAD, with D3, tries 48 placings of the two relaxed slabs as rigid bodies, and r²SCAN+rVV10 relaxes the best. That cell ends 0.32 J/m² above the first, so the first is reported. In the reported joined cell, TaAs's outer plane is still wholly of Ta. The other bare slab is the search's own, and may not be its lowest. Band edges are those of the unstrained bulk crystals in HSE06, plus any spin–orbit shift, lined up by the atoms' potentials in each slab's middle, and followed to the interface along any field there. The spin–orbit shifts of GaP are from r²SCAN in VASP.", "check_against_measurements": {"summary": "The barriers were compared with published measurements on 249 pairs, whatever face was measured and with a pair's two barriers related by its measured gap, and were 0.45 eV off for electrons and 0.53 for holes (root mean square), with the largest misses on wide gaps. Their differences between two substrates under one metal beat predicting none, though for electrons only narrowly without the gaps of over 5 eV, but those between two metals on one substrate didn't: they were 0.44 eV off against 0.38, though 70% of those measured at 0.2 eV or more had the right sign. The works were compared with those of 62 pairs, mostly from liquid drops on ceramics or glass and then raised by 28% (the median by which the solid metals' calculated surface energies exceed their liquids' measured surface tensions), and were 0.76 J/m² too high on average, most of all on nitrides, SiC and diamond, and their differences were worse than predicting none (1.04 against 0.54 J/m²). The dipole is unchecked. Where two metals' barriers were calculated to differ by 0.65 eV or more, the measured difference was typically a third of that, so a ranking of metals is the calculation's, and may not hold in real contacts. The 25 electron barriers that were calculated at 0.6 eV or less, with 1.5 eV or more for holes, were 0.5 eV too low on average. About a fifth of the library was added after this comparison: most of its magnets, ordered alloys and semimetals, every crystal of over 24 atoms, and those with Pr, Nd or a noble gas. Eleven electron barriers with those metals, seven of them Cr's, were then 0.77 eV off, or 0.43 without Cr on BN, which was 2.2 eV too low. Three more were stopped unfinished.", "properties": {"electron barrier": {"bar": "missed, with an error in a change of substrate of 0.63 eV, against a bar of 0.40 and 1.31 for predicting no change", "least_change_taken_as_resolved": "0.65 eV"}, "hole barrier": {"bar": "missed, with an error in a change of substrate of 0.80 eV, against a bar of 0.40 and 1.71 for predicting no change", "least_change_taken_as_resolved": "0.8 eV"}}, "failed": {"a barrier's change between two metals on one substrate": "an error of 0.44 eV, against a bar of 0.40 and 0.38 for predicting no change", "work of separation": "an error in a change of 1.04 J/m², against a bar of 0.45 and 0.54 for predicting no change"}}, "known_limit": "Against measurements of liquid metals on crystals with a gap, this method's works of separation did worse than predicting no change. They are those of ideal, clean faces, and can be many times the measured ones, above all on diamond, SiC and nitrides. Our DFT code often warns that a k-mesh, which is shifted off Γ, lacks the crystal's symmetry. For 107 bulk crystals with that warning, the HSE06 gaps were within 0.1 eV of VASP's. Its effect on the slabs is untested.", "warnings": ["Nothing tests how far the two crystals would react in time, or whether this interface could be grown. Other faces, endings or oxygen contents can give very different values."], "caution": "Some of these results are doubtful; see the notes after them.", "substrate": {"formula": "GaP", "space_group": "F-43m", "lattice_lengths_A": [5.434, 5.434, 5.434], "face": "(100)", "cells_in_the_ending": 2, "outer_planes_before_relaxing": "P, Ga₂ at 1.4 Å, P₂ at 2.7 Å", "on_the_relaxed_bare_face": "each element's outermost atom lies at a depth of 0.0 Å for P and 1.7 Å for Ga", "hse06_gap_eV": 2.21, "r2scan_rvv10_gap_without_spin_orbit_coupling_eV": 1.79, "spin_orbit_coupling_included": true, "bare_ionisation_energy_eV": null, "bare_electron_affinity_eV": null}, "film": {"formula": "TaAs", "space_group": "I4_1md", "lattice_lengths_A": [3.437, 3.437, 11.67], "face": "(001)", "cells_in_the_ending": 1, "outer_planes_before_relaxing": "Ta, As at 1.0 Å, Ta at 2.9 Å", "on_the_relaxed_bare_face": "each element's outermost atom lies at a depth of 0.0 Å for As and 1.1 Å for Ta", "note": "The lattice lengths are the unstrained crystal's, and the bare levels the strained film's.", "bare_work_function_eV": 4.35}, "fit": "5 cells of TaAs(001) on 4 of GaP(100), with [120] along [01-1], in 59.1 Å² and 96 atoms; the film is strained by +0.0% and +0.0% in the plane and +0.2% along its normal", "values": {"electron_barrier_eV": 1.6, "hole_barrier_eV": 0.61, "work_of_separation_J_per_m2": null, "shortest_distance_across_A": 2.38, "interface_dipole_eV": null}, "standard_errors": {"electron_barrier_eV": 0.22, "hole_barrier_eV": 0.22, "work_of_separation_J_per_m2": null, "shortest_distance_across_A": 0.05, "interface_dipole_eV": null}, "definitions": {"electron_barrier_eV": "The substrate's conduction edge less the Fermi level.", "hole_barrier_eV": "The Fermi level less the substrate's valence edge.", "work_of_separation_J_per_m2": "The energy to part the interface into two relaxed slabs, with the film still strained.", "shortest_distance_across_A": "The shortest distance between an atom of the substrate and one of the film.", "interface_dipole_eV": "How far joining raises the film's levels against the substrate's, from where a common vacuum level puts them.", "standard_errors": "Rough allowances for tied endings, a field in a slab, charge in r²SCAN's bands or a semimetal's gap on the k-mesh. They aren't statistical, and leave out the method's own error."}, "search": ["GaP(100) is made neutral by a partly filled outer plane, and ends, before relaxing and in 2 cells of its face, in P, Ga₂ at 1.4 Å, P₂ at 2.7 Å", "TaAs ends, before relaxing and in one cell of its face, in Ta, As at 1.0 Å, Ta at 2.9 Å"], "other_endings": null, "bonding": "shortest distance across 2.38 Å (Ta–P, the film's atom first); contacts within 1.17 times their covalent radii and 0.7 Å of both atoms' shortest: Ta–P 6.8 per nm² at 2.38–2.64 Å, Ta–Ga 13.5 per nm² at 2.78–3.08 Å", "structure": {"cell_A": [[0.0, 7.685, 0.0], [-7.685, 0.0, 0.0], [0.0, 0.0, 43.2]], "symbols": "P Ga Ga P P Ga Ga P P Ga Ga P P Ga Ga P P Ga Ga P P Ga Ga P P Ga Ga P P Ga Ga P P Ga Ga P P Ga Ga P P Ga Ga P P Ga Ga P P Ga Ga P P Ga Ga P As Ta As Ta As Ta As Ta As Ta As Ta As Ta As Ta As Ta As Ta As Ta As Ta As Ta As Ta As Ta As Ta As Ta As Ta As Ta As Ta", "substrate_atoms": 56, "positions_from_the_learned_potential_A": [[-1.92, 3.83, 6.6], [-3.38, 3.84, 8.29], [-0.47, 3.84, 8.3], [-0.0, 5.76, 9.57], [-7.68, 1.92, 9.57], [-5.76, 1.95, 10.95], [-1.92, 1.89, 10.95], [-1.92, 3.84, 12.3], [-5.76, 3.84, 12.32], [-0.0, 0.0, 13.66], [0.0, 3.84, 13.66], [-7.69, 5.76, 15.02], [-7.69, 1.92, 15.02], [-1.92, 5.76, 16.38], [-1.92, 1.92, 16.38], [-1.92, 3.84, 17.74], [-5.76, 3.84, 17.74], [-0.0, 0.0, 19.1], [0.0, 3.84, 19.1], [-7.64, 5.76, 20.48], [-7.64, 1.93, 20.41], [-5.82, 1.96, 21.91], [-5.71, 5.73, 21.91], [-1.92, 3.84, 23.1], [-5.76, 3.84, 23.34], [-0.14, 7.39, 24.49], [-0.13, 4.35, 24.59], [-0.71, 1.96, 25.22], [-5.76, 7.67, 6.6], [-7.22, 7.68, 8.29], [-4.31, 7.68, 8.3], [-3.84, 1.92, 9.57], [-3.84, 5.76, 9.57], [-1.92, 5.79, 10.95], [-5.76, 5.74, 10.95], [-5.77, 7.68, 12.3], [-1.92, 7.68, 12.32], [-3.84, 3.84, 13.66], [-3.84, 0.0, 13.66], [-3.84, 1.92, 15.02], [-3.84, 5.76, 15.02], [-5.76, 1.92, 16.38], [-5.76, 5.76, 16.38], [-5.76, 0.0, 17.74], [-1.92, 0.0, 17.74], [-3.84, 3.84, 19.1], [-3.84, 0.0, 19.1], [-3.89, 1.93, 20.48], [-3.89, 5.76, 20.42], [-1.97, 5.74, 21.71], [-1.87, 1.95, 21.71], [-5.76, 0.0, 23.28], [-1.92, 7.68, 22.95], [-3.71, 3.34, 24.6], [-3.71, 0.3, 24.49], [-3.14, 5.72, 25.22], [-7.29, 6.9, 36.6], [-4.99, 6.14, 35.64], [-1.14, 6.14, 33.64], [-6.52, 5.37, 32.65], [-0.38, 4.61, 30.71], [-5.76, 3.84, 29.76], [-6.48, 5.44, 27.77], [-4.18, 4.59, 27.03], [-4.22, 0.75, 36.6], [-1.91, 7.67, 35.64], [-5.76, 7.67, 33.64], [-3.45, 6.91, 32.65], [-4.99, 6.15, 30.71], [-2.7, 5.39, 29.75], [-3.43, 6.99, 27.81], [-1.12, 6.08, 26.76], [-5.76, 3.83, 36.6], [-3.45, 3.06, 35.64], [-7.29, 3.06, 33.64], [-4.99, 2.3, 32.65], [-6.53, 1.53, 30.71], [-4.22, 0.77, 29.77], [-5.04, 2.24, 27.77], [-2.71, 1.6, 26.76], [-2.68, 5.37, 36.6], [-0.38, 4.6, 35.64], [-4.22, 4.6, 33.64], [-1.91, 3.83, 32.65], [-3.45, 3.07, 30.7], [-1.13, 2.29, 29.74], [-1.92, 3.84, 27.86], [-7.34, 3.08, 27.03], [-1.15, 2.29, 36.6], [-6.52, 1.52, 35.64], [-2.68, 1.53, 33.64], [-0.38, 0.76, 32.65], [-1.91, 7.68, 30.71], [-7.29, 6.9, 29.77], [-0.4, 0.69, 27.81], [-5.75, 7.68, 26.79]], "relaxed_positions_A": [[-1.92, 3.83, 6.6], [-3.38, 3.84, 8.29], [-0.47, 3.84, 8.3], [-0.0, 5.76, 9.57], [-7.68, 1.92, 9.57], [-5.76, 1.95, 10.95], [-1.92, 1.89, 10.95], [-1.92, 3.84, 12.3], [-5.76, 3.84, 12.32], [0.0, 0.0, 13.66], [0.0, 3.84, 13.66], [-7.69, 5.76, 15.02], [-7.69, 1.92, 15.02], [-1.92, 5.76, 16.38], [-1.92, 1.92, 16.38], [-1.92, 3.84, 17.74], [-5.76, 3.84, 17.74], [0.0, 0.0, 19.1], [0.0, 3.84, 19.1], [-7.65, 5.76, 20.49], [-7.64, 1.93, 20.42], [-5.82, 1.95, 21.92], [-5.71, 5.73, 21.92], [-1.92, 3.84, 23.1], [-5.77, 3.84, 23.35], [-0.12, 7.33, 24.54], [-0.14, 4.31, 24.62], [-0.61, 1.92, 25.25], [-5.76, 7.67, 6.6], [-7.22, 7.68, 8.29], [-4.31, 7.68, 8.3], [-3.84, 1.92, 9.57], [-3.84, 5.76, 9.57], [-1.92, 5.79, 10.95], [-5.76, 5.74, 10.95], [-5.77, 7.68, 12.3], [-1.92, 7.68, 12.32], [-3.84, 3.84, 13.66], [-3.84, 0.0, 13.66], [-3.84, 1.92, 15.02], [-3.84, 5.76, 15.02], [-5.76, 1.92, 16.38], [-5.76, 5.76, 16.38], [-5.76, 0.0, 17.74], [-1.92, 0.0, 17.74], [-3.84, 3.84, 19.1], [-3.84, 0.0, 19.1], [-3.88, 1.93, 20.49], [-3.89, 5.76, 20.42], [-1.98, 5.75, 21.73], [-1.86, 1.94, 21.73], [-5.77, 0.0, 23.28], [-1.92, 7.69, 23.01], [-3.71, 3.38, 24.62], [-3.73, 0.35, 24.54], [-3.24, 5.77, 25.26], [-7.29, 6.9, 36.69], [-4.98, 6.14, 35.73], [-1.14, 6.14, 33.73], [-6.52, 5.37, 32.75], [-0.38, 4.6, 30.79], [-5.75, 3.83, 29.83], [-6.49, 5.43, 27.83], [-4.2, 4.59, 27.09], [-4.22, 0.76, 36.69], [-1.91, 7.67, 35.73], [-5.75, 7.68, 33.73], [-3.45, 6.91, 32.75], [-4.99, 6.15, 30.8], [-2.7, 5.39, 29.82], [-3.43, 6.99, 27.88], [-1.13, 6.09, 26.81], [-5.76, 3.83, 36.69], [-3.45, 3.06, 35.73], [-7.29, 3.07, 33.73], [-4.98, 2.3, 32.75], [-6.52, 1.52, 30.8], [-4.21, 0.77, 29.84], [-5.02, 2.24, 27.83], [-2.69, 1.58, 26.81], [-2.68, 5.37, 36.69], [-0.37, 4.6, 35.73], [-4.22, 4.6, 33.73], [-1.91, 3.83, 32.75], [-3.44, 3.07, 30.79], [-1.12, 2.28, 29.82], [-1.91, 3.84, 27.92], [-7.31, 3.08, 27.08], [-1.14, 2.29, 36.69], [-6.52, 1.53, 35.73], [-2.68, 1.53, 33.73], [-0.37, 0.76, 32.75], [-1.91, 7.68, 30.81], [-7.3, 6.9, 29.83], [-0.38, 0.68, 27.87], [-5.74, 7.67, 26.81]], "largest_force_eV_per_A": 0.052}, "notes_on_the_results": {"warnings": ["The slab of GaP carries a field, by which its levels are put 0.27 eV higher at the interface than in its middle. The values are less sure for that.", "Alone, the slab of GaP has states deep in its gap, as a face that isn't fully reconstructed does. Its bare levels, the dipole and the work may therefore be far from a real surface's, and so may the line-up where the crystals hardly bond.", "TaAs has few states at its Fermi level, which its faces, strain or doping can therefore move, and it's calculated without spin–orbit coupling.", "Alone, the slab of TaAs has rearranged, moving an atom of Ta by 2.1 Å. Its bare levels are that slab's, and the work is measured against it.", "The new slab is one more start, and not a search of the face's reconstructions, and the second joined cell is one more placing. A lower joined cell would have a higher work, and could have another line-up and dipole. The comparison with measurements had each search's own bare slabs and joined cell, so it doesn't test a work that is found this way.", "The pairs of endings were ranked before this one was started again, and another could come first if it were too. The standard errors don't allow for that.", "Only the first pair of endings was started again, so the others' values aren't given.", "Another pair of endings tied with the first, in that ranking or in the potential's alone."], "why_null": "Values of bare_ionisation_energy_eV, bare_electron_affinity_eV, work_of_separation_J_per_m2, interface_dipole_eV and other_endings that aren't known to be sound are left out."}, "run_times": ["structure search with the learned potential PET-MAD and D3 (96 atoms): 173 s on 16 vCPUs (Intel Xeon).", "r²SCAN+rVV10 potentials and edges of a bulk crystal in our DFT code (2 atoms): 3 s on 16 vCPUs (AMD EPYC).", "HSE06 band edges of a bulk crystal in our DFT code (2 atoms): 8 s on 16 vCPUs (Intel Xeon).", "r²SCAN+rVV10 relaxation of a slab in our DFT code, 5 runs (40 to 96 atoms): 27 to 259 s each on 16 vCPUs (AMD EPYC, Intel Xeon).", "r²SCAN+rVV10 single point of a slab in our DFT code, 2 runs (96 atoms): 368 to 379 s each on 60 vCPUs (Intel Xeon).", "r²SCAN+rVV10 single point of a slab in our DFT code, 3 runs (40 to 56 atoms): 127 to 164 s each on 16 vCPUs (AMD EPYC, Intel Xeon).", "r²SCAN+rVV10 single point of a slab in our DFT code, 2 runs (96 atoms): 205 to 285 s each on 32 vCPUs (AMD EPYC, Intel Xeon).", "r²SCAN+rVV10 single point of a slab in our DFT code, 3 runs (40 to 56 atoms): 59 to 70 s each on 16 vCPUs (AMD EPYC).", "potentials and band edges of a bulk crystal in our DFT code, in r²SCAN+rVV10 (2 atoms): 5 s on 16 vCPUs (Intel Xeon).", "r²SCAN+rVV10 relaxation of a slab in our DFT code, 3 runs (40 to 96 atoms): 163 to 1,696 s each on 8 vCPUs (Intel Xeon).", "search of a film's placings with the learned potential PET-MAD and D3 (96 atoms): 37 s on 16 vCPUs (Intel Xeon).", "HSE06 band edges of GaP, at listed points and over the zone, in our DFT code (2 atoms): 10 s on 16 vCPUs (AMD EPYC)."]}